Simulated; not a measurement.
{"material": "P-3m1 CaMg₂N₂(0001) on P6₃/mmc BN(0001)", "family": "junctions of semiconductors and insulators", "design": {"substrate": "BN", "film": "CaMg2N2", "fit": 1}, "method": "One abrupt interface between two stoichiometric slabs in vacuum, at 0 K, with the film strained to the substrate. Indices are on the axes of each space group's standard setting. Each crystal was relaxed beforehand in r²SCAN+rVV10 in VASP. The learned potential PET-MAD ranked its faces and endings, and with D3 chose the arrangement, and but for magnetic metals and some other magnets set the film's thinning and inner displacements and each slab's far face, which DFT holds as they are. r²SCAN+rVV10 in our DFT code (PAW, 480 eV, dipole correction) relaxed up to 6 Å on each side of the interface, and the same atoms of each slab alone, for up to three pairs of endings. The values are those of the pair with the highest work of separation less the cost of its two cuts, which is the potential's less what the bare slabs gain in DFT. Band edges are those of the unstrained bulk crystals in HSE06, plus any spin–orbit shift from r²SCAN in VASP, lined up by the atoms' potentials in each slab's middle, and followed to the interface along any field there.", "check_against_measurements": {"summary": "The valence offsets were compared with published measurements on 103 pairs, whatever face was measured, and the conduction offsets on 40, many of them derived from measured gaps. They were 0.91 and 0.93 eV off (root mean square). Half of the valence offsets were within 0.38 eV, but 19 missed by over 1 eV, and the worst by 3.9 eV. Sorted afterwards, those with a face that is said to be made neutral by a partly filled plane, or with a warning of a field, did no better than predicting no change, and those with a gap of over 6 eV were about 1.2 eV off. The work and the dipole are unchecked. About a fifth of the library was added after this comparison: most of its magnets, ordered alloys and semimetals, every crystal of over 24 atoms, and those with Pr, Nd or a noble gas.", "properties": {"valence offset": {"bar": "missed, with a mean error in a change of 0.92 eV, against a bar of 0.35 and 1.76 for predicting no change", "least_change_taken_as_resolved": "0.95 eV"}, "conduction offset": {"bar": "missed, with a mean error in a change of 0.70 eV, against a bar of 0.35 and 1.42 for predicting no change", "least_change_taken_as_resolved": "0.95 eV"}}}, "warnings": ["Nothing tests how far the two crystals would react in time, or whether this interface could be grown. Other faces, endings or oxygen contents can give very different values."], "caution": "Some of these results are doubtful; see the notes after them.", "substrate": {"formula": "BN", "space_group": "P6_3/mmc", "lattice_lengths_A": [2.502, 2.502, 6.471], "face": "(0001)", "cells_in_the_ending": 1, "outer_planes_before_relaxing": "BN, BN at 3.2 Å", "on_the_relaxed_bare_face": "each element's outermost atom lies at a depth of 0.0 Å for B and 0.0 Å for N", "hse06_gap_eV": 5.52, "r2scan_rvv10_gap_without_spin_orbit_coupling_eV": 4.72, "spin_orbit_coupling_included": false, "bare_ionisation_energy_eV": 6.58, "bare_electron_affinity_eV": 1.07}, "film": {"formula": "CaMg2N2", "space_group": "P-3m1", "lattice_lengths_A": [3.523, 3.523, 6.041], "face": "(0001)", "cells_in_the_ending": 1, "outer_planes_before_relaxing": "Mg, N at 0.6 Å, Ca at 2.2 Å", "on_the_relaxed_bare_face": "each element's outermost atom lies at a depth of 0.0 Å for Mg, 0.6 Å for N and 2.2 Å for Ca", "note": "The lattice lengths are the unstrained crystal's, and the bare levels the strained film's.", "hse06_gap_eV": 3.31, "r2scan_rvv10_gap_without_spin_orbit_coupling_eV": 2.78, "spin_orbit_coupling_included": false, "bare_ionisation_energy_eV": 3.44, "bare_electron_affinity_eV": 0.14}, "fit": "7 cells of CaMg₂N₂(0001) on 13 of BN(0001), with [1-540] along [7-5-20], in 70.5 Å² and 261 atoms; the film is strained by −3.2% and −3.2% in the plane and +2.5% along its normal", "values": {"valence_offset_eV": 3.85, "conduction_offset_eV": 1.64, "work_of_separation_J_per_m2": 0.33, "shortest_distance_across_A": 2.99, "interface_dipole_eV": 0.71, "alignment": "staggered (type II), with the lower conduction edge in BN and the higher valence edge in CaMg₂N₂"}, "standard_errors": {}, "definitions": {"valence_offset_eV": "The film's valence edge less the substrate's.", "conduction_offset_eV": "The film's conduction edge less the substrate's.", "work_of_separation_J_per_m2": "The energy to part the interface into two relaxed slabs, with the film still strained.", "shortest_distance_across_A": "The shortest distance between an atom of the substrate and one of the film.", "interface_dipole_eV": "How far joining raises the film's levels against the substrate's, from where a common vacuum level puts them."}, "search": ["the learned potential PET-MAD, with D3's dispersion, relaxed 32 placings, and has a work of separation of 0.39 J/m² for this one", "BN ends, before relaxing and in one cell of its face, in BN, BN at 3.2 Å", "CaMg₂N₂ ends, before relaxing and in one cell of its face, in Mg, N at 0.6 Å, Ca at 2.2 Å"], "other_endings": [], "bonding": "shortest distance across 2.99 Å (Mg–N, the film's atom first); contacts within 1.17 times their covalent radii and 0.7 Å of both atoms' shortest: none", "structure": {"cell_A": [[-2.502, 8.668, 0.0], [-6.256, -6.501, 0.0], [0.0, 0.0, 50.4]], "symbols": "B N B N B N B N B N B N B N B N B N B N B N B N B N B N B N B N B N B N B N B N B N B N B N B N B N B N B N B N B N B N B N B N B N B N B N B N B N B N B N B N B N B N B N B N B N B N B N B N B N B N B N B N B N B N B N B N B N B N B N B N B N B N B N B N B N B N B N B N B N B N B N B N B N B N B N B N B N B N Mg N Ca N Mg Mg N Ca N Mg Mg N Ca N Mg Mg N Ca N Mg Mg N Ca N Mg Mg N Ca N Mg Mg N Ca N Mg Mg N Ca N Mg Mg N Ca N Mg Mg N Ca N Mg Mg N Ca N Mg Mg N Ca N Mg Mg N Ca N Mg Mg N Ca N Mg Mg N Ca N Mg Mg N Ca N Mg Mg N Ca N Mg Mg N Ca N Mg Mg N Ca N Mg Mg N Ca N Mg Mg N Ca N Mg", "substrate_atoms": 156, "positions_from_the_learned_potential_A": [[-4.99, -2.89, 7.05], [-3.74, -3.61, 7.05], [-3.76, -3.62, 10.38], [-5.01, -2.9, 10.38], [-5.0, -2.89, 13.74], [-3.75, -3.61, 13.74], [-3.75, -3.61, 16.98], [-5.0, -2.89, 16.98], [-5.04, -2.86, 20.31], [-3.78, -3.58, 20.31], [-3.82, -3.57, 23.56], [-5.08, -2.84, 23.6], [-6.24, -0.72, 7.05], [-4.99, -1.44, 7.05], [-5.01, -1.45, 10.38], [-6.27, -0.73, 10.38], [-6.26, -0.72, 13.74], [-5.0, -1.44, 13.74], [-5.0, -1.44, 16.98], [-6.26, -0.72, 16.98], [-6.29, -0.69, 20.31], [-5.04, -1.41, 20.32], [-5.07, -1.4, 23.58], [-6.32, -0.68, 23.56], [-7.49, 1.44, 7.05], [-6.24, 0.72, 7.05], [-6.27, 0.71, 10.38], [-7.52, 1.44, 10.38], [-7.51, 1.44, 13.74], [-6.26, 0.72, 13.74], [-6.26, 0.72, 16.98], [-7.51, 1.44, 16.98], [-7.54, 1.48, 20.31], [-6.29, 0.75, 20.32], [-6.32, 0.77, 23.59], [-7.57, 1.49, 23.71], [-3.74, -0.72, 7.05], [-2.49, -1.44, 7.05], [-2.51, -1.45, 10.38], [-3.76, -0.73, 10.38], [-3.75, -0.72, 13.74], [-2.5, -1.44, 13.74], [-2.5, -1.44, 16.98], [-3.75, -0.72, 16.98], [-3.78, -0.69, 20.31], [-2.53, -1.41, 20.32], [-2.57, -1.41, 23.7], [-3.82, -0.68, 23.68], [-4.99, 1.44, 7.05], [-3.74, 0.72, 7.05], [-3.76, 0.71, 10.38], [-5.01, 1.44, 10.38], [-5.0, 1.44, 13.74], [-3.75, 0.72, 13.74], [-3.75, 0.72, 16.98], [-5.0, 1.44, 16.98], [-5.04, 1.48, 20.31], [-3.78, 0.75, 20.32], [-3.83, 0.76, 23.69], [-5.07, 1.49, 23.59], [-6.24, 3.61, 7.05], [-4.99, 2.89, 7.05], [-5.01, 2.88, 10.38], [-6.27, 3.6, 10.38], [-6.26, 3.61, 13.74], [-5.0, 2.89, 13.74], [-5.0, 2.89, 16.98], [-6.26, 3.61, 16.98], [-6.28, 3.64, 20.31], [-5.03, 2.92, 20.31], [-5.07, 2.93, 23.55], [-6.32, 3.66, 23.57], [-2.49, 1.44, 7.05], [-1.23, 0.72, 7.05], [-1.26, 0.71, 10.38], [-2.51, 1.44, 10.38], [-2.5, 1.44, 13.74], [-1.25, 0.72, 13.74], [-1.25, 0.72, 16.98], [-2.5, 1.44, 16.98], [-2.53, 1.48, 20.32], [-1.28, 0.75, 20.33], [-1.32, 0.77, 23.88], [-2.58, 1.49, 23.84], [-3.74, 3.61, 7.05], [-2.49, 2.89, 7.05], [-2.51, 2.88, 10.38], [-3.76, 3.6, 10.38], [-3.75, 3.61, 13.74], [-2.5, 2.89, 13.74], [-2.5, 2.89, 16.98], [-3.75, 3.61, 16.98], [-3.78, 3.64, 20.31], [-2.53, 2.92, 20.32], [-2.58, 2.94, 23.67], [-3.82, 3.66, 23.55], [-4.99, 5.78, 7.05], [-3.74, 5.06, 7.05], [-3.76, 5.05, 10.38], [-5.01, 5.77, 10.38], [-5.0, 5.78, 13.74], [-3.75, 5.06, 13.74], [-3.75, 5.06, 16.98], [-5.0, 5.78, 16.98], [-5.04, 5.81, 20.31], [-3.78, 5.09, 20.31], [-3.82, 5.1, 23.56], [-5.07, 5.82, 23.57], [-6.24, -5.06, 7.05], [-7.49, 2.89, 7.05], [-7.52, 2.88, 10.38], [-6.27, -5.07, 10.38], [-6.26, -5.06, 13.74], [-7.51, 2.89, 13.74], [-7.51, 2.89, 16.98], [-6.26, -5.06, 16.98], [-6.29, -5.03, 20.32], [-7.54, 2.92, 20.32], [-7.57, 2.94, 23.71], [-6.32, -5.0, 23.86], [-1.23, 3.61, 7.05], [-6.24, -3.61, 7.05], [-6.27, -3.62, 10.38], [-1.26, 3.6, 10.38], [-1.25, 3.61, 13.74], [-6.26, -3.61, 13.74], [-6.26, -3.61, 16.98], [-1.25, 3.61, 16.98], [-1.28, 3.64, 20.31], [-6.29, -3.58, 20.32], [-6.32, -3.56, 23.7], [-1.32, 3.66, 23.67], [-2.49, 5.78, 7.05], [-7.49, -1.44, 7.05], [-7.52, -1.45, 10.38], [-2.51, 5.77, 10.38], [-2.5, 5.78, 13.74], [-7.51, -1.44, 13.74], [-7.51, -1.44, 16.98], [-2.5, 5.78, 16.98], [-2.53, 5.81, 20.31], [-7.54, -1.41, 20.31], [-7.57, -1.4, 23.59], [-2.57, 5.83, 23.62], [-1.23, -0.72, 7.05], [-2.49, 7.22, 7.05], [-2.51, 7.21, 10.38], [-1.26, -0.73, 10.38], [-1.25, -0.72, 13.74], [-2.5, 7.22, 13.74], [-2.5, 7.22, 16.98], [-1.25, -0.72, 16.98], [-1.28, -0.69, 20.32], [-2.53, 7.26, 20.32], [-2.56, 7.26, 23.73], [-1.32, -0.69, 23.88], [-3.35, 3.6, 43.35], [-1.74, 4.73, 42.72], [-3.53, 5.56, 41.1], [-3.35, 3.6, 39.45], [-1.75, 4.74, 38.89], [-3.35, 3.6, 37.14], [-1.75, 4.74, 36.56], [-3.53, 5.56, 34.92], [-3.35, 3.6, 33.28], [-1.75, 4.74, 32.7], [-3.35, 3.6, 30.95], [-1.74, 4.73, 30.41], [-3.53, 5.56, 28.73], [-3.35, 3.6, 27.15], [-1.74, 4.73, 26.52], [-4.78, 0.5, 43.35], [-3.17, 1.64, 42.72], [-4.96, 2.47, 41.1], [-4.78, 0.5, 39.45], [-3.18, 1.64, 38.89], [-4.78, 0.5, 37.14], [-3.18, 1.64, 36.56], [-4.96, 2.47, 34.92], [-4.78, 0.5, 33.28], [-3.18, 1.64, 32.7], [-4.78, 0.5, 30.95], [-3.18, 1.64, 30.41], [-4.96, 2.46, 28.73], [-4.78, 0.5, 27.16], [-3.16, 1.63, 26.5], [-1.39, 0.81, 43.35], [-6.03, -4.55, 42.72], [-1.56, 2.78, 41.1], [-1.39, 0.81, 39.45], [-6.03, -4.55, 38.89], [-1.39, 0.81, 37.14], [-6.04, -4.55, 36.56], [-1.57, 2.77, 34.92], [-1.39, 0.81, 33.28], [-6.04, -4.55, 32.7], [-1.39, 0.81, 30.95], [-6.03, -4.55, 30.41], [-1.56, 2.77, 28.74], [-1.38, 0.81, 27.19], [-6.04, -4.57, 26.5], [-6.21, -2.59, 43.35], [-4.6, -1.46, 42.72], [-6.39, -0.63, 41.1], [-6.21, -2.59, 39.45], [-4.61, -1.46, 38.89], [-6.21, -2.59, 37.14], [-4.61, -1.46, 36.56], [-6.39, -0.63, 34.92], [-6.21, -2.59, 33.28], [-4.61, -1.46, 32.7], [-6.21, -2.59, 30.95], [-4.61, -1.46, 30.41], [-6.39, -0.63, 28.74], [-6.21, -2.6, 27.16], [-4.6, -1.46, 26.52], [-2.82, -2.28, 43.35], [-1.21, -1.15, 42.72], [-2.99, -0.32, 41.1], [-2.82, -2.28, 39.45], [-1.21, -1.15, 38.89], [-2.82, -2.28, 37.14], [-1.21, -1.15, 36.56], [-3.0, -0.32, 34.92], [-2.82, -2.28, 33.28], [-1.21, -1.15, 32.7], [-2.82, -2.28, 30.95], [-1.21, -1.15, 30.41], [-2.99, -0.32, 28.74], [-2.81, -2.28, 27.16], [-1.21, -1.14, 26.5], [-8.18, 0.19, 43.35], [-6.57, 1.33, 42.72], [-8.35, 2.16, 41.1], [-8.18, 0.19, 39.45], [-6.57, 1.33, 38.89], [-8.18, 0.19, 37.14], [-6.57, 1.33, 36.56], [-8.36, 2.16, 34.92], [-8.18, 0.2, 33.28], [-6.57, 1.33, 32.7], [-8.18, 0.19, 30.95], [-6.57, 1.33, 30.41], [-8.36, 2.15, 28.74], [-8.18, 0.19, 27.17], [-6.58, 1.33, 26.52], [-6.75, 3.29, 43.35], [-5.14, 4.42, 42.72], [-4.42, -3.41, 41.1], [-6.75, 3.29, 39.45], [-5.14, 4.43, 38.89], [-6.75, 3.29, 37.14], [-5.14, 4.43, 36.56], [-4.43, -3.42, 34.92], [-6.75, 3.29, 33.28], [-5.14, 4.43, 32.7], [-6.75, 3.29, 30.95], [-5.14, 4.42, 30.41], [-4.43, -3.42, 28.73], [-6.75, 3.29, 27.16], [-5.14, 4.42, 26.51]], "relaxed_positions_A": [[-4.99, -2.89, 7.05], [-3.74, -3.61, 7.05], [-3.76, -3.62, 10.38], [-5.01, -2.9, 10.38], [-5.0, -2.89, 13.74], [-3.75, -3.61, 13.74], [-3.75, -3.61, 16.98], [-5.0, -2.89, 16.98], [-5.03, -2.86, 20.24], [-3.78, -3.59, 20.24], [-3.8, -3.57, 23.46], [-5.06, -2.85, 23.47], [-6.24, -0.72, 7.05], [-4.99, -1.44, 7.05], [-5.01, -1.45, 10.38], [-6.27, -0.73, 10.38], [-6.26, -0.72, 13.74], [-5.0, -1.44, 13.74], [-5.0, -1.44, 16.98], [-6.26, -0.72, 16.98], [-6.28, -0.7, 20.24], [-5.03, -1.42, 20.24], [-5.06, -1.41, 23.46], [-6.31, -0.68, 23.44], [-7.49, 1.44, 7.05], [-6.24, 0.72, 7.05], [-6.27, 0.71, 10.38], [-7.52, 1.44, 10.38], [-7.51, 1.44, 13.74], [-6.26, 0.72, 13.74], [-6.26, 0.72, 16.98], [-7.51, 1.44, 16.98], [-7.54, 1.47, 20.25], [-6.28, 0.75, 20.24], [-6.3, 0.76, 23.47], [-7.55, 1.48, 23.55], [-3.74, -0.72, 7.05], [-2.49, -1.44, 7.05], [-2.51, -1.45, 10.38], [-3.76, -0.73, 10.38], [-3.75, -0.72, 13.74], [-2.5, -1.44, 13.74], [-2.5, -1.44, 16.98], [-3.75, -0.72, 16.98], [-3.78, -0.7, 20.25], [-2.53, -1.42, 20.25], [-2.56, -1.41, 23.57], [-3.81, -0.69, 23.53], [-4.99, 1.44, 7.05], [-3.74, 0.72, 7.05], [-3.76, 0.71, 10.38], [-5.01, 1.44, 10.38], [-5.0, 1.44, 13.74], [-3.75, 0.72, 13.74], [-3.75, 0.72, 16.98], [-5.0, 1.44, 16.98], [-5.03, 1.47, 20.24], [-3.78, 0.75, 20.25], [-3.81, 0.76, 23.55], [-5.06, 1.48, 23.46], [-6.24, 3.61, 7.05], [-4.99, 2.89, 7.05], [-5.01, 2.88, 10.38], [-6.27, 3.6, 10.38], [-6.26, 3.61, 13.74], [-5.0, 2.89, 13.74], [-5.0, 2.89, 16.98], [-6.26, 3.61, 16.98], [-6.28, 3.64, 20.24], [-5.03, 2.91, 20.24], [-5.06, 2.93, 23.45], [-6.31, 3.65, 23.45], [-2.49, 1.44, 7.05], [-1.23, 0.72, 7.05], [-1.26, 0.71, 10.38], [-2.51, 1.44, 10.38], [-2.5, 1.44, 13.74], [-1.25, 0.72, 13.74], [-1.25, 0.72, 16.98], [-2.5, 1.44, 16.98], [-2.53, 1.47, 20.25], [-1.28, 0.75, 20.26], [-1.3, 0.76, 23.7], [-2.56, 1.48, 23.63], [-3.74, 3.61, 7.05], [-2.49, 2.89, 7.05], [-2.51, 2.88, 10.38], [-3.76, 3.6, 10.38], [-3.75, 3.61, 13.74], [-2.5, 2.89, 13.74], [-2.5, 2.89, 16.98], [-3.75, 3.61, 16.98], [-3.78, 3.64, 20.24], [-2.53, 2.91, 20.25], [-2.56, 2.93, 23.54], [-3.81, 3.65, 23.43], [-4.99, 5.78, 7.05], [-3.74, 5.06, 7.05], [-3.76, 5.05, 10.38], [-5.01, 5.77, 10.38], [-5.0, 5.78, 13.74], [-3.75, 5.06, 13.74], [-3.75, 5.06, 16.98], [-5.0, 5.78, 16.98], [-5.03, 5.8, 20.24], [-3.78, 5.08, 20.24], [-3.8, 5.09, 23.45], [-5.05, 5.82, 23.46], [-6.24, -5.06, 7.05], [-7.49, 2.89, 7.05], [-7.52, 2.88, 10.38], [-6.27, -5.07, 10.38], [-6.26, -5.06, 13.74], [-7.51, 2.89, 13.74], [-7.51, 2.89, 16.98], [-6.26, -5.06, 16.98], [-6.28, -5.03, 20.25], [-7.54, 2.92, 20.25], [-7.55, 2.93, 23.57], [-6.3, -5.01, 23.65], [-1.23, 3.61, 7.05], [-6.24, -3.61, 7.05], [-6.27, -3.62, 10.38], [-1.26, 3.6, 10.38], [-1.25, 3.61, 13.74], [-6.26, -3.61, 13.74], [-6.26, -3.61, 16.98], [-1.25, 3.61, 16.98], [-1.28, 3.64, 20.24], [-6.28, -3.59, 20.25], [-6.31, -3.57, 23.55], [-1.31, 3.65, 23.51], [-2.49, 5.78, 7.05], [-7.49, -1.44, 7.05], [-7.52, -1.45, 10.38], [-2.51, 5.77, 10.38], [-2.5, 5.78, 13.74], [-7.51, -1.44, 13.74], [-7.51, -1.44, 16.98], [-2.5, 5.78, 16.98], [-2.53, 5.8, 20.24], [-7.54, -1.42, 20.24], [-7.56, -1.41, 23.46], [-2.55, 5.82, 23.48], [-1.23, -0.72, 7.05], [-2.49, 7.22, 7.05], [-2.51, 7.21, 10.38], [-1.26, -0.73, 10.38], [-1.25, -0.72, 13.74], [-2.5, 7.22, 13.74], [-2.5, 7.22, 16.98], [-1.25, -0.72, 16.98], [-1.28, -0.7, 20.25], [-2.53, 7.25, 20.25], [-2.55, 7.26, 23.58], [-1.3, -0.69, 23.67], [-3.36, 3.6, 43.46], [-1.75, 4.73, 42.83], [-3.53, 5.56, 41.22], [-3.36, 3.6, 39.56], [-1.75, 4.73, 39.0], [-3.36, 3.6, 37.26], [-1.75, 4.73, 36.68], [-3.54, 5.56, 35.04], [-3.36, 3.6, 33.4], [-1.75, 4.73, 32.82], [-3.36, 3.6, 31.07], [-1.75, 4.74, 30.49], [-3.54, 5.56, 28.86], [-3.36, 3.6, 27.25], [-1.75, 4.74, 26.64], [-4.79, 0.5, 43.46], [-3.18, 1.64, 42.83], [-4.96, 2.47, 41.22], [-4.79, 0.5, 39.56], [-3.18, 1.64, 39.0], [-4.79, 0.5, 37.26], [-3.18, 1.64, 36.68], [-4.97, 2.46, 35.04], [-4.79, 0.5, 33.4], [-3.18, 1.64, 32.82], [-4.79, 0.5, 31.07], [-3.18, 1.64, 30.49], [-4.96, 2.46, 28.86], [-4.79, 0.51, 27.26], [-3.17, 1.64, 26.63], [-1.39, 0.81, 43.46], [-6.04, -4.55, 42.83], [-1.56, 2.78, 41.22], [-1.39, 0.81, 39.56], [-6.04, -4.55, 39.0], [-1.39, 0.81, 37.26], [-6.04, -4.55, 36.68], [-1.57, 2.77, 35.04], [-1.39, 0.81, 33.4], [-6.04, -4.55, 32.82], [-1.39, 0.81, 31.07], [-6.04, -4.55, 30.49], [-1.57, 2.77, 28.86], [-1.39, 0.81, 27.26], [-6.04, -4.56, 26.63], [-6.22, -2.59, 43.46], [-4.61, -1.46, 42.83], [-6.39, -0.63, 41.22], [-6.22, -2.59, 39.56], [-4.61, -1.46, 39.0], [-6.22, -2.59, 37.26], [-4.61, -1.46, 36.68], [-6.4, -0.63, 35.04], [-6.22, -2.59, 33.4], [-4.61, -1.46, 32.82], [-6.22, -2.59, 31.07], [-4.61, -1.46, 30.49], [-6.4, -0.63, 28.87], [-6.22, -2.59, 27.26], [-4.61, -1.45, 26.64], [-2.82, -2.28, 43.46], [-1.21, -1.15, 42.83], [-2.99, -0.32, 41.22], [-2.82, -2.28, 39.56], [-1.21, -1.15, 39.0], [-2.82, -2.28, 37.26], [-1.21, -1.15, 36.68], [-3.0, -0.32, 35.04], [-2.82, -2.28, 33.4], [-1.21, -1.15, 32.82], [-2.82, -2.28, 31.07], [-1.21, -1.15, 30.49], [-3.0, -0.32, 28.86], [-2.82, -2.28, 27.25], [-1.21, -1.14, 26.63], [-8.18, 0.19, 43.46], [-6.57, 1.33, 42.83], [-8.35, 2.16, 41.22], [-8.18, 0.19, 39.56], [-6.57, 1.33, 39.0], [-8.18, 0.19, 37.26], [-6.57, 1.33, 36.68], [-8.36, 2.15, 35.04], [-8.18, 0.19, 33.4], [-6.57, 1.33, 32.82], [-8.18, 0.19, 31.07], [-6.57, 1.33, 30.49], [-8.36, 2.15, 28.86], [-8.19, 0.2, 27.26], [-6.58, 1.33, 26.64], [-6.75, 3.29, 43.46], [-5.14, 4.42, 42.83], [-4.42, -3.41, 41.22], [-6.75, 3.29, 39.56], [-5.14, 4.42, 39.0], [-6.75, 3.29, 37.26], [-5.14, 4.42, 36.68], [-4.43, -3.42, 35.04], [-6.75, 3.29, 33.4], [-5.14, 4.43, 32.82], [-6.75, 3.29, 31.07], [-5.14, 4.43, 30.49], [-4.43, -3.42, 28.86], [-6.75, 3.29, 27.25], [-5.15, 4.43, 26.64]], "largest_force_eV_per_A": 0.029}, "notes_on_the_results": {"warnings": ["Alone, the slab of CaMg₂N₂ has states deep in its gap, as a face that isn't fully reconstructed does. Its bare levels, the dipole and the work may therefore be far from a real surface's, and so may the line-up where the crystals hardly bond."]}, "run_times": ["structure search with the learned potential PET-MAD and D3 (261 atoms): 1,045 s on 16 vCPUs (AMD EPYC).", "r²SCAN+rVV10 potentials and edges of a bulk crystal in our DFT code, 2 runs (4 to 5 atoms): 3 to 5 s each on 16 vCPUs (AMD EPYC).", "HSE06 band edges of a bulk crystal in our DFT code, 2 runs (4 to 5 atoms): 4 to 5 s each on 16 vCPUs (AMD EPYC).", "r²SCAN+rVV10 relaxation of a slab in our DFT code, 3 runs (105 to 261 atoms): 70 to 650 s each on 16 vCPUs (AMD EPYC).", "r²SCAN+rVV10 single point of a slab in our DFT code, 3 runs (105 to 261 atoms): 73 to 432 s each on 16 vCPUs (AMD EPYC)."]}